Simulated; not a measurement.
{"formula": "V3P2", "space_group": "P4/m", "property": "magnetic ground state among collinear orders", "method": {"name": "r²SCAN", "program": "dft", "known_error": "On metals of V to Ni other than oxides and halides in our tests, it told rightly whether a magnet has a net moment or is an antiferromagnet in 82 of 96, made strong magnets' net moments 14% too large on average, and gave moments to 13 of 22 that have no magnetic order. Its competing phases and elements may have used any of our builds. Put on one zero, their energies agreed within 0.13 meV per atom in nine of ten, but about one magnetic run in fifty ended in another state."}, "notes": ["The moments are spins alone, and a site's is that within a sphere whose radius is about 0.4 of its atom's shortest bond.", "A label such as V1 counts that element's sites, in the structure's order.", "The polarisation is averaged over about 0.1 eV.", "Moments that are too large can reverse the polarisation's sign, as they do in iron.", "In our tests r²SCAN made most magnetic metals' net moments too large, a few by over half. A weak moment can be several times too large, and even a large one may not be real."], "caution": "Some of these results are doubtful; see the notes after them.", "structure": {"cell": {"a": 9.099, "c": 3.174}, "sites": [["V", "1a", 0, 0, 0], ["V", "1d", 0.5, 0.5, 0.5], ["V", "2e", 0, 0.5, 0], ["V", "4j", 0.3129, 0.3675, 0], ["V", "4k", 0.1043, 0.784, 0.5], ["P", "4j", 0.0868, 0.2523, 0], ["P", "4k", 0.219, 0.5444, 0.5]], "relaxed_in": "r²SCAN", "starting_structure": "a guess, made by putting other elements into another crystal's structure, and relaxing or resizing it with learned potentials"}, "values": {"magnetic_order": "ferrimagnetic", "kind_of_order_is_decided_in_this_method": false, "net_moment_μB_per_formula_unit": 0.93, "magnetisation_T": 0.17, "site_moments_μB": {"V1": 0.41, "V2": -0.54, "V3": 1.46, "V4": 0.58, "V5": -0.49, "P2": -0.03}, "spin_polarisation_at_fermi_level_percent": 38, "list_of_orders": [{"order": "the ground state's order (spins opposed in all of the V2–V4 pairs at 2.62 Å, none of the V3–V3 pairs at 3.17 Å and none at 6.43 Å)", "energy_meV_per_magnetic_atom": 0}, {"order": "spins opposed in all of the V3–V3 pairs at 3.17 Å and none at 6.43 Å (0.2 to 1.5 μB on only 6/7 of the V)", "energy_meV_per_magnetic_atom": 2.4}, {"order": "spins opposed in none of the V3–V3 pairs at 3.17 Å and all at 6.43 Å (1.5 μB on only 2/7 of the V)", "energy_meV_per_magnetic_atom": 19.7}]}, "ground_state": {"method": "r²SCAN", "program": "dft", "energy_above_hull_meV_per_atom": 0}, "notes_on_the_results": {"notes": ["By their coarse meshes of k-points, the list's energies can be several meV off.", "The magnetic order is undecided, since the lowest states are too close to rank with confidence. One of them has opposed spins and no net moment, and the values are for another. Spins are opposed in all of the V2–V4 pairs at 2.62 Å and in none of the V4–V4 pairs at 2.95 Å.", "No state is clearly lower than this one, of those found from 73 collinear starts. The list's distances and energies, per magnetic atom, are from rougher runs with fewer k-points, on the structure relaxed from parallel spins. Some spins of a parallel start turned over by themselves, so there is no relaxed parallel state to compare with. The list leaves out the state without moments, which lies at +93. The atoms that count as magnetic here are 7/12 of the V."]}}